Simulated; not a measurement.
{"series": "Diffusion of H as an interstitial, at charge -1, along grain boundaries of Si (diamond)", "what_changes": "the boundary", "about": "These values are gathered from the members' own records, and the series may have further members that aren't given here. A pair of members is compared in the methods that have both. The methods disagree on it if two put it in opposite orders, each by more than any stated margin, and it's otherwise too close to tell if one is within that margin. Signs are counted likewise. A percentage is null where the mean size is within the margin. Agreement between methods doesn't show that they're right.", "quantities": [{"quantity": "migration barrier in the easiest direction, in eV", "methods_and_checks": ["r²SCAN forms and saddles in the DFT code, from a learned potential's search, with the other methods as single points on those structures, scaled to their own lattices. They're at 0 K, with one defect in a small periodic cell. Each migration barrier counts from the lowest state in its own cell, so a boundary that binds the mover can have a higher one than the crystal and still carry more. A migration barrier leaves out the cost of forming the defect. A charged cell has no correction for its images. DD-PBE0 is a dielectric-dependent hybrid, whose share of exact exchange, 0.085, is one over r²SCAN's electronic permittivity of the host. Too few measurements could be compared to pass or fail our migration barriers in semiconductors. The mean error of r²SCAN was 1.39 eV for 5 activation energies of guests in polycrystalline Si, two of them of one guest (51% of their size, with 4 of ours too low). A dopant's measured one includes the cost of forming the defect that carries it, which a migration barrier doesn't. Counted instead from the dopant on its site, as we did only afterwards, As's two values are 30 and 33% too low."], "members": [{"member": "Σ19 (331)[1-10] symmetric tilt boundary", "r²SCAN": 0.24, "HSE06": 0.22, "DD-PBE0": 0.21, "PBEsol": 0.14}, {"member": "Σ5 (310)[001] symmetric tilt boundary", "r²SCAN": 0.52, "HSE06": 0.53, "DD-PBE0": 0.49, "PBEsol": 0.41}, {"member": "Σ5 (210)[001] symmetric tilt boundary", "note": "For H as an interstitial, at the boundary: in PBEsol, its highest point along [001] has a filled level above the crystal's conduction edge, so the defect's own charge there may not be the cell's.", "r²SCAN": 0.74, "HSE06": 0.78, "DD-PBE0": 0.73, "PBEsol": 0.65}, {"member": "Σ13 (510)[001] symmetric tilt boundary", "r²SCAN": 0.64, "HSE06": 0.68, "DD-PBE0": 0.63, "PBEsol": 0.64}, {"member": "Σ7 (321)[-111] symmetric tilt boundary", "r²SCAN": 0.98, "HSE06": 1.0, "DD-PBE0": 0.92, "PBEsol": 0.77}, {"member": "Σ5 (001) twist boundary", "r²SCAN": 0.81, "HSE06": 0.79, "DD-PBE0": 0.75, "PBEsol": 0.72}], "agreement": {"margin": 0.05, "all methods": {"on_each_member's_sign": {"agree": 6, "disagree": 0}, "on_each_pair's_order": {"agree": 12, "disagree": 0, "too_close_to_tell": 3}}, "HSE06 against r²SCAN": {"on_each_member's_sign": {"agree": 6, "disagree": 0}, "on_each_pair's_order": {"agree": 14, "disagree": 0, "too_close_to_tell": 1}, "mean_difference": 0.0117, "mean_absolute_difference_as_percent_of_the_mean_size": 3.8, "mean_absolute_difference_in_changes_between_members_as_percent_of_their_mean_size": 10.5}, "DD-PBE0 against r²SCAN": {"on_each_member's_sign": {"agree": 6, "disagree": 0}, "on_each_pair's_order": {"agree": 14, "disagree": 0, "too_close_to_tell": 1}, "mean_difference": -0.0333, "mean_absolute_difference_as_percent_of_the_mean_size": 5.1, "mean_absolute_difference_in_changes_between_members_as_percent_of_their_mean_size": 8.6}, "PBEsol against r²SCAN": {"on_each_member's_sign": {"agree": 6, "disagree": 0}, "on_each_pair's_order": {"agree": 13, "disagree": 0, "too_close_to_tell": 2}, "mean_difference": -0.1, "mean_absolute_difference_as_percent_of_the_mean_size": 15.3, "mean_absolute_difference_in_changes_between_members_as_percent_of_their_mean_size": 24.0}}}, {"quantity": "migration barrier in the easiest direction less the perfect crystal's, in eV", "methods_and_checks": ["r²SCAN forms and saddles in the DFT code, from a learned potential's search, with the other methods as single points on those structures, scaled to their own lattices. They're at 0 K, with one defect in a small periodic cell. Each migration barrier counts from the lowest state in its own cell, so a boundary that binds the mover can have a higher one than the crystal and still carry more. A migration barrier leaves out the cost of forming the defect. A charged cell has no correction for its images. DD-PBE0 is a dielectric-dependent hybrid, whose share of exact exchange, 0.085, is one over r²SCAN's electronic permittivity of the host. Too few measurements could be compared to pass or fail our migration barriers in semiconductors. The mean error of r²SCAN was 1.39 eV for 5 activation energies of guests in polycrystalline Si, two of them of one guest (51% of their size, with 4 of ours too low). A dopant's measured one includes the cost of forming the defect that carries it, which a migration barrier doesn't. Counted instead from the dopant on its site, as we did only afterwards, As's two values are 30 and 33% too low."], "members": [{"member": "Σ19 (331)[1-10] symmetric tilt boundary", "r²SCAN": -0.18, "HSE06": -0.24, "DD-PBE0": -0.21, "PBEsol": -0.21}, {"member": "Σ5 (310)[001] symmetric tilt boundary", "r²SCAN": 0.11, "HSE06": 0.07, "DD-PBE0": 0.07, "PBEsol": 0.06}, {"member": "Σ5 (210)[001] symmetric tilt boundary", "note": "For H as an interstitial, at the boundary: in PBEsol, its highest point along [001] has a filled level above the crystal's conduction edge, so the defect's own charge there may not be the cell's.", "r²SCAN": 0.33, "HSE06": 0.32, "DD-PBE0": 0.31, "PBEsol": 0.31}, {"member": "Σ13 (510)[001] symmetric tilt boundary", "r²SCAN": 0.22, "HSE06": 0.22, "DD-PBE0": 0.21, "PBEsol": 0.3}, {"member": "Σ7 (321)[-111] symmetric tilt boundary", "r²SCAN": 0.56, "HSE06": 0.54, "DD-PBE0": 0.5, "PBEsol": 0.42}, {"member": "Σ5 (001) twist boundary", "r²SCAN": 0.39, "HSE06": 0.33, "DD-PBE0": 0.33, "PBEsol": 0.37}], "agreement": {"margin": 0.05, "all methods": {"on_each_member's_sign": {"agree": 6, "disagree": 0}, "on_each_pair's_order": {"agree": 12, "disagree": 0, "too_close_to_tell": 3}}, "HSE06 against r²SCAN": {"on_each_member's_sign": {"agree": 6, "disagree": 0}, "on_each_pair's_order": {"agree": 14, "disagree": 0, "too_close_to_tell": 1}, "mean_difference": -0.0317, "mean_absolute_difference_as_percent_of_the_mean_size": 10.6, "mean_absolute_difference_in_changes_between_members_as_percent_of_their_mean_size": 10.1}, "DD-PBE0 against r²SCAN": {"on_each_member's_sign": {"agree": 6, "disagree": 0}, "on_each_pair's_order": {"agree": 14, "disagree": 0, "too_close_to_tell": 1}, "mean_difference": -0.0367, "mean_absolute_difference_as_percent_of_the_mean_size": 12.3, "mean_absolute_difference_in_changes_between_members_as_percent_of_their_mean_size": 8.2}, "PBEsol against r²SCAN": {"on_each_member's_sign": {"agree": 6, "disagree": 0}, "on_each_pair's_order": {"agree": 13, "disagree": 0, "too_close_to_tell": 2}, "mean_difference": -0.03, "mean_absolute_difference_as_percent_of_the_mean_size": 19.0, "mean_absolute_difference_in_changes_between_members_as_percent_of_their_mean_size": 25.8}}}]}